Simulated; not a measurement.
{"formula": "Sc4SnN3", "space_group": "P6_3/mmc", "property": "plasma frequency and Fermi velocity", "method": {"name": "r²SCAN", "program": "The DFT code and BoltzTraP2 26.3.1", "known_error": "In our tests on 28 metals, its plasma frequencies missed the measured ones by 13% in the median and were mostly too high, most of all in the magnets Fe and FeSn, at 1.7 and 2.6 times the measured."}, "notes": ["BoltzTraP2 interpolated the bands from 240 irreducible k-points. The sums over the Fermi surface are at 300 K, without spin–orbit coupling. The plasma frequency is Drude's, unscreened. All electrons are taken to have one mean free path λ, which isn't calculated. Correlations that make electrons heavier are left out."], "values": {"plasma_frequency_eV": 3.33, "rms_fermi_velocity_1e5_m_per_s": 5.97, "resistivity_times_mean_free_path_1e-16_ohm_m2": 27.0, "lowest_plasma_frequency_eV": 1.75, "highest_plasma_frequency_eV": 3.89, "resistivity_times_mean_free_path_along_best_axis_1e-16_ohm_m2": 19.9, "resistivity_times_mean_free_path_along_worst_axis_1e-16_ohm_m2": 95.4}, "structure": {"cell": {"a": 3.241, "c": 24.748}, "sites": [["Sc", "4e", 0, 0, 0.1511], ["Sc", "4f", "1/3", "2/3", 0.0503], ["Sn", "2c", "1/3", "2/3", 0.25], ["N", "2a", 0, 0, 0], ["N", "4f", "1/3", "2/3", 0.6067]], "relaxed_in": "r²SCAN", "starting_structure": "a guess, made by putting other elements into a known structure and scaling its cell"}, "ground_state": {"method": "r²SCAN", "program": "dft", "energy_above_hull_meV_per_atom": 4, "magnetic_order": "none"}, "notes_on_the_results": {"notes": ["The plasma frequency is 3.89 eV in the ab plane and 1.75 along c, with a root mean square of 3.33. On their own k-mesh, these sums have 0.17 states per eV and atom at the Fermi level.", "The resistivity times λ is 19.9 × 10⁻¹⁶ Ω m² in the ab plane and 95.4 along c, with a harmonic mean of 27.0."]}, "run_times": {"this_property": ["r²SCAN single point with band energies, 5 runs (16 atoms, 288 k-points): from 10 s (bands at 88 k-points) to 30 s (bands at 320 k-points) on 16 vCPUs, summing to 89 s.", "BoltzTraP2, band interpolation and Boltzmann transport, 3 runs (16 atoms, 6 bands): from 5 s (48 irreducible k-points) to 7 s (240 irreducible k-points) on 4 vCPUs (Intel Xeon), summing to 17 s.", "Together these used 25 vCPU-minutes."]}}